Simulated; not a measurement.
{"series": "Adsorption of Zr(NEtMe)4 on bare silicides and aluminides", "what_changes": "the compound", "about": "These values are gathered from the members' own records, and the series may have further members that aren't given here. A pair of members is compared in the methods that have both. The methods disagree on it if two put it in opposite orders, each by more than any stated margin, and it's otherwise too close to tell if one is within that margin. Signs are counted likewise. A percentage is null where the mean size is within the margin. Agreement between methods doesn't show that they're right.", "quantities": [{"quantity": "adsorption energy, in eV", "methods_and_checks": ["Plane-wave PAW DFT, with one adsorbate in a periodic slab's cell. A learned potential proposed the poses, r²SCAN+rVV10 relaxed the best, and the other functionals took its lowest structure, which they relaxed again on metals and left as it was elsewhere, so another form may be lower in them. Each value is for the lowest structure found in which the adsorbate stays whole, counted from the clean slab and the free adsorbate, and is negative for binding. A member that reacted in every start, or in effect in its lowest structure, is missing. Reactions weren't searched for and no barrier was calculated, so a member with no remark on a lower product may be only metastable too. Members can also differ in their cell, as each one's coverage shows, and unlike surfaces in their slab's thickness and in how fully they're ended."], "members": [{"member": "bare C54-TiSi₂(001)", "note": "0.6 per nm²; N bonded to the surface's Ti at 2.10 Å; counted from another form of the clean slab, 0.09 eV below its first in r²SCAN+rVV10; counted from a metastable form of the clean slab; its class is unchecked against measurements", "r²SCAN+rVV10": -3.49, "rev-vdW-DF2": -3.23, "optB88-vdW": -3.41}, {"member": "bare CoSi₂(111), ending in a Si–Co–Si trilayer", "note": "0.9 per nm²; N bonded to the surface's Si at 1.87 Å; its class is unchecked against measurements", "r²SCAN+rVV10": -3.97, "rev-vdW-DF2": -3.38, "vdW-DF2": -1.33}, {"member": "bare NiSi(010), in the setting Pnma, whose b is the shortest axis", "note": "0.4 per nm²; Zr bonded to the surface's Ni at 2.99 Å, with 2 Zr–N bonds much stretched; counted from a metastable form of the clean slab; its class is unchecked against measurements; its own record has a doubt", "r²SCAN+rVV10": -3.59, "rev-vdW-DF2": -3.06, "vdW-DF2": -1.71}], "agreement": {"margin": 0.05, "all methods": {"on_each_member's_sign": {"agree": 3, "disagree": 0}, "on_each_pair's_order": {"agree": 1, "disagree": 2}}, "rev-vdW-DF2 against r²SCAN+rVV10": {"on_each_member's_sign": {"agree": 3, "disagree": 0}, "on_each_pair's_order": {"agree": 2, "disagree": 1}, "mean_difference": 0.46, "mean_absolute_difference_as_percent_of_the_mean_size": 12.5, "mean_absolute_difference_in_changes_between_members_as_percent_of_their_mean_size": 68.8}, "vdW-DF2 against r²SCAN+rVV10": {"on_each_member's_sign": {"agree": 2, "disagree": 0}, "on_each_pair's_order": {"agree": 0, "disagree": 1}, "mean_difference": 2.26, "mean_absolute_difference_as_percent_of_the_mean_size": 59.8, "mean_absolute_difference_in_changes_between_members_as_percent_of_their_mean_size": 200.0}}}]}